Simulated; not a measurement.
{"material": "Cc BiScO₃(010) on Pnma CaZrO₃(001)", "family": "junctions of semiconductors and insulators", "design": {"substrate": "CaZrO3", "film": "BiScO3", "fit": 1}, "method": "One abrupt interface between two stoichiometric slabs in vacuum, at 0 K, with the film strained to the substrate. Indices are on the axes of each space group's standard setting. Each crystal was relaxed beforehand in r²SCAN+rVV10 in VASP. The learned potential PET-MAD ranked its faces and endings, and with D3 chose the arrangement, and but for magnetic metals and some other magnets set the film's thinning and inner displacements and each slab's far face, which DFT holds as they are. r²SCAN+rVV10 in our DFT code (PAW, 480 eV, dipole correction) relaxed up to 6 Å on each side of the interface, and the same atoms of each slab alone, for up to three pairs of endings. The values are those of the pair with the highest work of separation less the cost of its two cuts, which is the potential's less what the bare slabs gain in DFT. That pair's bare film is then compared, by its shape, with a table, made once beforehand, of the substrates that this library's calculations relaxed for the same cut of its face. Here the most like of them lies clearly above the lowest in a cell that tiles this one, of those with no more paired anions. So the film is also started from that lowest slab, strained to fit, and relaxed and run in the same way as the search's. It ends 0.13 J/m² lower, so the work of separation, the film's bare levels and the dipole are that film's. The field that carries the film's band edges to the interface in the joined cell is still fitted with the search's own film. Band edges are those of the unstrained bulk crystals in HSE06, plus any spin–orbit shift, lined up by the atoms' potentials in each slab's middle, and followed to the interface along any field there. The spin–orbit shifts of BiScO₃ are HSE06's own, on that build. They're how far the whole zone's edges move, against the mean potential, when the coupling is turned on. The spin–orbit shifts of CaZrO₃ are from r²SCAN in VASP.", "check_against_measurements": {"summary": "The valence offsets were compared with published measurements on 103 pairs, whatever face was measured, and the conduction offsets on 40, many of them derived from measured gaps. They were 0.91 and 0.93 eV off (root mean square). Half of the valence offsets were within 0.38 eV, but 19 missed by over 1 eV, and the worst by 3.9 eV. Sorted afterwards, those with a face that is said to be made neutral by a partly filled plane, or with a warning of a field, did no better than predicting no change, and those with a gap of over 6 eV were about 1.2 eV off. The work and the dipole are unchecked. About a fifth of the library was added after this comparison: most of its magnets, ordered alloys and semimetals, every crystal of over 24 atoms, and those with Pr, Nd or a noble gas.", "properties": {"valence offset": {"bar": "missed, with a mean error in a change of 0.92 eV, against a bar of 0.35 and 1.76 for predicting no change", "least_change_taken_as_resolved": "0.95 eV"}, "conduction offset": {"bar": "missed, with a mean error in a change of 0.70 eV, against a bar of 0.35 and 1.42 for predicting no change", "least_change_taken_as_resolved": "0.95 eV"}}}, "warnings": ["Nothing tests how far the two crystals would react in time, or whether this interface could be grown. Other faces, endings or oxygen contents can give very different values."], "caution": "Some of these results are doubtful; see the notes after them.", "substrate": {"formula": "CaZrO3", "space_group": "Pnma", "lattice_lengths_A": [5.766, 7.999, 5.572], "face": "(001)", "cells_in_the_ending": 1, "outer_planes_before_relaxing": "O₂, O at 0.5 Å, Ca₂Zr₂ at 1.1 Å, O at 1.7 Å", "on_the_relaxed_bare_face": "each element's outermost atom lies at a depth of 0.0 Å for O, 0.5 Å for Ca and 0.8 Å for Zr", "hse06_gap_eV": 5.63, "r2scan_rvv10_gap_without_spin_orbit_coupling_eV": 4.57, "spin_orbit_coupling_included": true, "bare_ionisation_energy_eV": 7.06, "bare_electron_affinity_eV": 1.43}, "film": {"formula": "BiScO3", "space_group": "Cc", "lattice_lengths_A": [9.855, 5.791, 10.05], "face": "(010)", "cells_in_the_ending": 1, "outer_planes_before_relaxing": "O₄, Bi₂O₂ at 0.9 Å, Sc₄ at 1.3 Å, Bi₂O₂ at 1.7 Å", "on_the_relaxed_bare_face": "each element's outermost atom lies at a depth of 0.0 Å for Bi, 0.4 Å for O and 1.5 Å for Sc", "note": "The lattice lengths are the unstrained crystal's, and the bare levels the strained film's.", "hse06_gap_eV": 3.52, "r2scan_rvv10_gap_without_spin_orbit_coupling_eV": 3.1, "spin_orbit_coupling_included": true, "bare_ionisation_energy_eV": 6.36, "bare_electron_affinity_eV": 2.84}, "fit": "1 cell of BiScO₃(010) on 2 of CaZrO₃(001), with [001] along [110], in 92.2 Å² and 280 atoms; the film is strained by +0.1% and −2.0% in the plane and +1.0% along its normal", "values": {"valence_offset_eV": 0.32, "conduction_offset_eV": -1.8, "work_of_separation_J_per_m2": 1.99, "shortest_distance_across_A": 2.01, "interface_dipole_eV": -0.38, "alignment": "straddling (type I), with the lower conduction edge in BiScO₃ and the higher valence edge in BiScO₃"}, "standard_errors": {}, "definitions": {"valence_offset_eV": "The film's valence edge less the substrate's.", "conduction_offset_eV": "The film's conduction edge less the substrate's.", "work_of_separation_J_per_m2": "The energy to part the interface into two relaxed slabs, with the film still strained.", "shortest_distance_across_A": "The shortest distance between an atom of the substrate and one of the film.", "interface_dipole_eV": "How far joining raises the film's levels against the substrate's, from where a common vacuum level puts them."}, "search": ["the learned potential PET-MAD, with D3's dispersion, relaxed 32 placings, and has a work of separation of 2.20 J/m² for this one, against its own bare slabs", "CaZrO₃ ends, before relaxing and in one cell of its face, in O₂, O at 0.5 Å, Ca₂Zr₂ at 1.1 Å, O at 1.7 Å", "BiScO₃ ends, before relaxing and in one cell of its face, in O₄, Bi₂O₂ at 0.9 Å, Sc₄ at 1.3 Å, Bi₂O₂ at 1.7 Å"], "other_endings": [], "bonding": "shortest distance across 2.01 Å (Sc–O, the film's atom first); contacts within 1.17 times their covalent radii and 0.7 Å of both atoms' shortest: Sc–O 4.3 per nm² at 2.01–2.10 Å, O–Zr 4.3 per nm² at 2.08–2.36 Å, Bi–O 1.1 per nm² at 2.19 Å, O–Ca 6.5 per nm² at 2.25–2.65 Å", "structure": {"cell_A": [[5.766, 7.999, 0.0], [-5.766, 7.999, 0.0], [0.0, 0.0, 53.76]], "symbols": "O O O Ca Zr Zr Ca O O O O O O Ca Zr Zr Ca O O O O O O Ca Zr Zr Ca O O O O O O Ca Zr Zr Ca O O O O O O Ca Zr Zr Ca O O O O O O Ca Zr Zr Ca O O O O O O Ca Zr Zr Ca O O O O O O Ca Zr Zr Ca O O O O O O Ca Zr Zr Ca O O O O O O Ca Zr Zr Ca O O O O O O Ca Zr Zr Ca O O O O O O Ca Zr Zr Ca O O O O O O Ca Zr Zr Ca O O O O O O Ca Zr Zr Ca O O O O O O O O O Bi Bi Sc Sc Sc Sc Bi Bi O O O O O O O O O O O O Bi Bi Sc Sc Sc Sc Bi Bi O O O O O O O O O O O O Bi Bi Sc Sc Sc Sc Bi Bi O O O O O O O O O O O O Bi Bi Sc Sc Sc Sc Bi Bi O O O O O O O O O O O O Bi Bi Sc Sc Sc Sc Bi Bi O O O O O O O O O O O O Bi Bi Sc Sc Sc Sc Bi Bi O O O O O O O O O O O O Bi Bi Sc Sc Sc Sc Bi Bi O O O O O O", "substrate_atoms": 140, "positions_from_the_learned_potential_A": [[2.03, 3.94, 7.24], [-3.74, 8.07, 7.24], [-0.22, 6.0, 7.43], [-2.65, 10.0, 7.96], [-5.49, 7.93, 8.07], [0.28, 4.07, 8.07], [3.17, 6.0, 7.75], [-0.27, 10.0, 8.03], [-1.67, 12.36, 9.17], [4.09, 7.63, 9.17], [1.03, 4.34, 9.87], [1.03, 7.65, 9.87], [-3.17, 10.0, 10.19], [-0.32, 14.0, 10.78], [-2.84, 8.0, 10.8], [-2.84, 12.0, 10.8], [0.32, 2.0, 10.96], [3.12, 6.0, 11.41], [-1.18, 11.51, 11.96], [-1.18, 8.48, 11.96], [1.73, 3.55, 12.52], [-4.03, 8.45, 12.52], [0.24, 6.0, 13.02], [-2.58, 10.0, 13.54], [0.0, 0.0, 13.62], [0.0, 4.0, 13.62], [2.58, 6.0, 13.69], [-0.24, 10.0, 14.21], [-1.73, 12.45, 14.71], [4.03, 7.54, 14.71], [1.15, 4.45, 15.31], [1.15, 7.54, 15.31], [-3.12, 10.0, 15.81], [-0.3, 14.0, 16.33], [-2.88, 8.0, 16.4], [2.88, 4.0, 16.4], [0.3, 2.0, 16.48], [3.12, 6.0, 17.0], [-1.15, 11.54, 17.5], [-1.15, 8.45, 17.5], [1.73, 3.55, 18.09], [-4.03, 8.45, 18.09], [0.24, 6.0, 18.59], [-2.58, 10.0, 19.11], [0.0, 0.0, 19.19], [0.0, 4.0, 19.19], [2.58, 6.0, 19.26], [-0.24, 10.0, 19.79], [-1.73, 12.45, 20.29], [4.03, 7.54, 20.29], [1.18, 4.47, 20.84], [1.18, 7.52, 20.83], [-3.17, 9.98, 21.37], [-0.31, 13.98, 22.0], [-2.96, 7.98, 21.99], [-2.88, 11.97, 21.97], [0.26, 1.96, 22.08], [3.1, 5.98, 22.59], [-1.08, 11.58, 23.03], [-1.2, 8.55, 23.03], [1.71, 3.57, 23.62], [-4.16, 8.28, 23.65], [0.31, 6.1, 24.32], [-3.1, 9.93, 24.96], [5.5, 7.93, 24.94], [-0.07, 4.08, 24.7], [2.78, 5.71, 24.92], [0.41, 9.91, 25.4], [-1.81, 11.82, 25.85], [3.45, 7.85, 25.46], [2.03, 11.93, 7.24], [2.03, 8.07, 7.24], [-0.22, 14.0, 7.43], [3.12, 10.0, 7.96], [0.28, 7.93, 8.07], [0.28, 12.07, 8.07], [-2.59, 6.0, 7.75], [-0.27, 2.0, 8.03], [-1.67, 4.37, 9.17], [-1.67, 7.63, 9.17], [1.03, 12.34, 9.87], [-4.74, 7.65, 9.87], [2.6, 10.0, 10.19], [-0.32, 6.0, 10.78], [2.92, 8.0, 10.8], [-2.84, 4.0, 10.8], [0.32, 10.0, 10.96], [-2.64, 6.0, 11.41], [-1.18, 3.51, 11.96], [4.59, 8.48, 11.96], [1.73, 11.54, 12.52], [1.73, 8.45, 12.52], [0.24, 14.0, 13.02], [3.18, 10.0, 13.54], [0.0, 8.0, 13.62], [-0.0, 12.0, 13.62], [-3.18, 6.0, 13.69], [-0.24, 2.0, 14.21], [-1.73, 4.45, 14.71], [-1.73, 7.54, 14.71], [1.15, 12.45, 15.31], [-4.61, 7.54, 15.31], [2.64, 10.0, 15.81], [-0.3, 6.0, 16.33], [2.88, 8.0, 16.4], [-2.88, 4.0, 16.4], [0.3, 10.0, 16.48], [-2.64, 6.0, 17.0], [-1.15, 3.55, 17.5], [4.61, 8.45, 17.5], [1.73, 11.54, 18.09], [1.73, 8.45, 18.09], [0.24, 14.0, 18.59], [3.18, 10.0, 19.11], [0.0, 8.0, 19.19], [-0.0, 12.0, 19.19], [-3.18, 6.0, 19.26], [-0.24, 2.0, 19.79], [-1.73, 4.45, 20.29], [-1.73, 7.54, 20.29], [1.16, 12.45, 20.87], [-4.61, 7.48, 20.86], [2.69, 10.02, 21.36], [-0.28, 5.98, 21.84], [2.9, 7.99, 22.01], [-2.87, 3.99, 21.96], [0.33, 10.05, 21.98], [-2.57, 6.01, 22.59], [-1.07, 3.63, 22.97], [4.65, 8.38, 23.06], [1.73, 11.73, 23.66], [1.58, 8.6, 23.44], [-0.17, 13.93, 24.42], [2.77, 10.03, 24.92], [-0.1, 8.1, 24.57], [-0.06, 11.87, 24.82], [-3.22, 5.88, 24.81], [0.03, 2.01, 25.29], [-1.79, 4.19, 25.8], [-1.62, 8.04, 25.91], [-1.49, 8.54, 46.52], [1.55, 4.32, 46.44], [1.35, 7.46, 46.14], [-0.84, 11.61, 46.12], [2.69, 10.08, 45.73], [-3.1, 5.86, 45.49], [-0.05, 9.7, 45.63], [0.35, 5.73, 45.62], [2.95, 11.88, 44.98], [-2.68, 7.85, 45.15], [2.84, 8.18, 45.05], [-2.6, 12.03, 45.31], [0.37, 13.81, 44.92], [0.23, 1.95, 44.79], [3.61, 6.14, 44.81], [-3.19, 10.08, 44.71], [-1.16, 3.71, 43.93], [-4.62, 7.88, 44.32], [1.3, 12.05, 43.88], [4.45, 8.73, 43.77], [1.38, 4.91, 43.73], [-1.45, 8.28, 43.56], [-1.76, 11.84, 43.28], [1.81, 7.89, 43.35], [-0.14, 14.06, 42.74], [0.74, 2.11, 42.66], [2.98, 6.0, 42.73], [-2.68, 9.99, 42.58], [-5.71, 8.04, 42.32], [0.04, 4.08, 42.28], [0.06, 12.03, 42.23], [0.11, 8.01, 42.2], [3.05, 9.93, 41.94], [-2.9, 6.03, 41.84], [0.54, 10.03, 41.83], [-0.49, 6.04, 41.8], [-4.09, 7.69, 41.01], [-1.47, 3.5, 40.98], [4.26, 8.33, 40.99], [1.59, 12.55, 40.94], [-1.28, 8.54, 40.64], [1.37, 4.33, 40.59], [1.41, 7.51, 40.6], [-1.2, 11.69, 40.57], [2.45, 10.01, 39.74], [-2.28, 6.02, 39.74], [-0.02, 10.04, 39.69], [0.19, 5.96, 39.68], [-2.8, 4.01, 39.36], [-2.81, 8.02, 39.34], [2.96, 8.02, 39.32], [-2.8, 12.01, 39.31], [0.2, 13.95, 38.98], [-0.03, 2.05, 38.97], [3.48, 6.02, 38.92], [-3.31, 10.01, 38.93], [-1.21, 3.69, 38.09], [-4.35, 7.5, 38.06], [1.38, 12.33, 38.06], [4.48, 8.56, 38.02], [1.6, 4.54, 37.72], [-1.51, 8.33, 37.67], [-1.47, 11.51, 37.68], [1.68, 7.69, 37.65], [-0.43, 14.01, 36.81], [0.6, 2.02, 36.81], [2.86, 6.04, 36.77], [-2.69, 9.96, 36.76], [-5.68, 8.01, 36.43], [0.08, 4.02, 36.41], [0.08, 12.01, 36.4], [0.08, 8.01, 36.38], [3.08, 9.95, 36.06], [-2.91, 6.05, 36.04], [0.6, 10.02, 36.0], [-0.43, 6.01, 36.0], [-4.09, 7.69, 35.16], [-1.47, 3.5, 35.13], [4.26, 8.33, 35.14], [1.59, 12.55, 35.09], [-1.28, 8.54, 34.79], [1.37, 4.33, 34.75], [1.41, 7.51, 34.75], [-1.2, 11.69, 34.73], [2.45, 10.01, 33.89], [-2.28, 6.02, 33.89], [-0.02, 10.04, 33.84], [0.19, 5.96, 33.83], [-2.8, 4.01, 33.51], [-2.81, 8.02, 33.49], [2.96, 8.02, 33.48], [-2.8, 12.01, 33.46], [0.2, 13.95, 33.13], [-0.03, 2.05, 33.12], [3.48, 6.02, 33.08], [-3.31, 10.01, 33.08], [-1.21, 3.69, 32.24], [-4.35, 7.5, 32.21], [1.38, 12.33, 32.21], [4.48, 8.56, 32.17], [1.59, 4.55, 31.92], [-1.44, 8.4, 31.85], [-1.46, 11.5, 31.83], [1.77, 7.78, 31.72], [-0.48, 14.0, 30.97], [0.53, 2.01, 30.92], [2.89, 6.02, 30.93], [-2.66, 9.97, 30.88], [-5.67, 7.98, 30.59], [0.1, 4.04, 30.59], [0.06, 12.0, 30.53], [0.08, 8.05, 30.5], [3.11, 9.91, 30.59], [-2.7, 5.85, 30.11], [0.79, 10.06, 30.17], [-0.23, 6.07, 30.17], [-4.24, 7.47, 29.18], [-1.7, 3.67, 29.44], [4.05, 8.34, 29.51], [1.51, 12.62, 29.14], [-1.37, 8.64, 29.03], [1.39, 4.2, 29.02], [1.24, 7.95, 28.56], [-1.25, 11.66, 28.95], [2.67, 10.02, 27.36], [-2.21, 6.0, 28.05], [0.19, 9.9, 28.0], [0.52, 5.93, 27.92], [-2.83, 4.01, 27.56], [-2.74, 7.96, 27.59], [3.21, 8.04, 27.56], [-2.77, 11.95, 27.65], [0.34, 14.09, 27.72], [0.19, 2.25, 27.48], [2.79, 6.01, 27.47], [-3.47, 9.9, 27.35], [1.17, 4.2, 26.35], [-4.25, 7.22, 26.29], [1.24, 12.46, 26.42], [5.21, 8.22, 27.15]], "relaxed_positions_A": [[2.03, 3.94, 7.24], [-3.74, 8.07, 7.24], [-0.22, 6.0, 7.43], [-2.65, 10.0, 7.96], [-5.49, 7.93, 8.07], [0.28, 4.07, 8.07], [3.17, 6.0, 7.75], [-0.27, 10.0, 8.03], [-1.67, 12.36, 9.17], [4.09, 7.63, 9.17], [1.03, 4.34, 9.87], [1.03, 7.65, 9.87], [-3.17, 10.0, 10.19], [-0.32, 14.0, 10.78], [-2.84, 8.0, 10.8], [-2.84, 12.0, 10.8], [0.32, 2.0, 10.96], [3.12, 6.0, 11.41], [-1.18, 11.51, 11.96], [-1.18, 8.48, 11.96], [1.73, 3.55, 12.52], [-4.03, 8.45, 12.52], [0.24, 6.0, 13.02], [-2.58, 10.0, 13.54], [0.0, 0.0, 13.62], [0.0, 4.0, 13.62], [2.58, 6.0, 13.69], [-0.24, 10.0, 14.21], [-1.73, 12.45, 14.71], [4.03, 7.54, 14.71], [1.15, 4.45, 15.31], [1.15, 7.54, 15.31], [-3.12, 10.0, 15.81], [-0.3, 14.0, 16.33], [-2.88, 8.0, 16.4], [2.88, 4.0, 16.4], [0.3, 2.0, 16.48], [3.12, 6.0, 17.0], [-1.15, 11.54, 17.5], [-1.15, 8.45, 17.5], [1.73, 3.55, 18.09], [-4.03, 8.45, 18.09], [0.24, 6.0, 18.59], [-2.58, 10.0, 19.11], [0.0, 0.0, 19.19], [0.0, 4.0, 19.19], [2.58, 6.0, 19.26], [-0.24, 10.0, 19.79], [-1.73, 12.45, 20.29], [4.03, 7.54, 20.29], [1.18, 4.47, 20.86], [1.18, 7.52, 20.84], [-3.16, 9.97, 21.38], [-0.31, 13.98, 22.0], [-2.96, 7.97, 21.99], [-2.88, 11.97, 21.97], [0.26, 1.95, 22.08], [3.1, 5.98, 22.59], [-1.08, 11.58, 23.05], [-1.21, 8.56, 23.06], [1.72, 3.58, 23.64], [-4.16, 8.26, 23.67], [0.32, 6.09, 24.34], [-3.08, 9.92, 24.96], [5.51, 7.93, 24.93], [-0.06, 4.08, 24.69], [2.8, 5.7, 24.91], [0.44, 9.91, 25.41], [-1.8, 11.81, 25.87], [3.42, 7.85, 25.47], [2.03, 11.93, 7.24], [2.03, 8.07, 7.24], [-0.22, 14.0, 7.43], [3.12, 10.0, 7.96], [0.28, 7.93, 8.07], [0.28, 12.07, 8.07], [-2.59, 6.0, 7.75], [-0.27, 2.0, 8.03], [-1.67, 4.37, 9.17], [-1.67, 7.63, 9.17], [1.03, 12.34, 9.87], [-4.74, 7.65, 9.87], [2.6, 10.0, 10.19], [-0.32, 6.0, 10.78], [2.92, 8.0, 10.8], [-2.84, 4.0, 10.8], [0.32, 10.0, 10.96], [-2.64, 6.0, 11.41], [-1.18, 3.51, 11.96], [4.59, 8.48, 11.96], [1.73, 11.54, 12.52], [1.73, 8.45, 12.52], [0.24, 14.0, 13.02], [3.18, 10.0, 13.54], [0.0, 8.0, 13.62], [0.0, 12.0, 13.62], [-3.18, 6.0, 13.69], [-0.24, 2.0, 14.21], [-1.73, 4.45, 14.71], [-1.73, 7.54, 14.71], [1.15, 12.45, 15.31], [-4.61, 7.54, 15.31], [2.64, 10.0, 15.81], [-0.3, 6.0, 16.33], [2.88, 8.0, 16.4], [-2.88, 4.0, 16.4], [0.3, 10.0, 16.48], [-2.64, 6.0, 17.0], [-1.15, 3.55, 17.5], [4.61, 8.45, 17.5], [1.73, 11.54, 18.09], [1.73, 8.45, 18.09], [0.24, 14.0, 18.59], [3.18, 10.0, 19.11], [0.0, 8.0, 19.19], [0.0, 12.0, 19.19], [-3.18, 6.0, 19.26], [-0.24, 2.0, 19.79], [-1.73, 4.45, 20.29], [-1.73, 7.54, 20.29], [1.15, 12.45, 20.89], [-4.62, 7.49, 20.88], [2.69, 10.02, 21.37], [-0.27, 5.99, 21.83], [2.9, 7.99, 22.0], [-2.87, 4.0, 21.96], [0.33, 10.05, 21.97], [-2.56, 6.01, 22.6], [-1.07, 3.61, 22.98], [4.65, 8.39, 23.08], [1.74, 11.75, 23.67], [1.58, 8.61, 23.44], [-0.19, 13.93, 24.46], [2.79, 10.03, 24.91], [-0.08, 8.1, 24.57], [-0.05, 11.86, 24.82], [-3.22, 5.87, 24.81], [0.06, 2.01, 25.3], [-1.78, 4.17, 25.82], [-1.58, 8.07, 25.94], [-1.49, 8.54, 46.53], [1.55, 4.31, 46.44], [1.35, 7.46, 46.15], [-0.84, 11.61, 46.13], [2.69, 10.08, 45.74], [-3.1, 5.86, 45.5], [-0.05, 9.7, 45.64], [0.35, 5.73, 45.62], [2.95, 11.88, 44.99], [-2.68, 7.85, 45.16], [2.84, 8.18, 45.06], [-2.6, 12.03, 45.31], [0.37, 13.81, 44.93], [0.23, 1.95, 44.8], [3.61, 6.14, 44.82], [-3.19, 10.07, 44.72], [-1.16, 3.71, 43.94], [-4.62, 7.88, 44.33], [1.3, 12.05, 43.89], [4.45, 8.73, 43.77], [1.38, 4.91, 43.74], [-1.45, 8.27, 43.57], [-1.76, 11.84, 43.29], [1.8, 7.88, 43.35], [-0.14, 14.06, 42.75], [0.74, 2.11, 42.67], [2.98, 6.0, 42.74], [-2.68, 9.98, 42.59], [-5.71, 8.04, 42.32], [0.04, 4.08, 42.29], [0.06, 12.02, 42.23], [0.11, 8.01, 42.21], [3.05, 9.93, 41.95], [-2.9, 6.03, 41.85], [0.54, 10.03, 41.84], [-0.49, 6.03, 41.81], [-4.09, 7.69, 41.02], [-1.47, 3.5, 40.99], [4.26, 8.33, 40.99], [1.59, 12.55, 40.95], [-1.28, 8.54, 40.65], [1.37, 4.33, 40.6], [1.41, 7.51, 40.61], [-1.2, 11.69, 40.58], [2.45, 10.01, 39.74], [-2.28, 6.02, 39.74], [-0.03, 10.04, 39.7], [0.19, 5.96, 39.69], [-2.8, 4.01, 39.36], [-2.81, 8.01, 39.34], [2.96, 8.01, 39.33], [-2.8, 12.01, 39.32], [0.19, 13.95, 38.99], [-0.03, 2.05, 38.98], [3.48, 6.02, 38.93], [-3.31, 10.01, 38.93], [-1.21, 3.69, 38.09], [-4.35, 7.5, 38.06], [1.37, 12.33, 38.07], [4.48, 8.55, 38.02], [1.6, 4.54, 37.72], [-1.51, 8.33, 37.68], [-1.47, 11.51, 37.69], [1.68, 7.69, 37.66], [-0.43, 14.01, 36.82], [0.6, 2.02, 36.82], [2.86, 6.04, 36.78], [-2.69, 9.96, 36.77], [-5.68, 8.01, 36.44], [0.08, 4.01, 36.42], [0.08, 12.01, 36.41], [0.08, 8.01, 36.39], [3.08, 9.95, 36.06], [-2.91, 6.05, 36.05], [0.6, 10.02, 36.01], [-0.43, 6.01, 36.01], [-4.09, 7.69, 35.17], [-1.47, 3.5, 35.14], [4.26, 8.33, 35.15], [1.59, 12.55, 35.1], [-1.28, 8.54, 34.8], [1.37, 4.33, 34.75], [1.41, 7.51, 34.76], [-1.2, 11.69, 34.73], [2.45, 10.01, 33.9], [-2.28, 6.02, 33.9], [-0.03, 10.04, 33.85], [0.19, 5.96, 33.84], [-2.8, 4.01, 33.52], [-2.81, 8.01, 33.5], [2.96, 8.01, 33.48], [-2.8, 12.01, 33.47], [0.19, 13.95, 33.14], [-0.03, 2.05, 33.13], [3.48, 6.02, 33.08], [-3.31, 10.01, 33.08], [-1.21, 3.69, 32.25], [-4.35, 7.5, 32.22], [1.37, 12.33, 32.22], [4.48, 8.55, 32.17], [1.59, 4.54, 31.92], [-1.44, 8.39, 31.85], [-1.45, 11.49, 31.85], [1.77, 7.78, 31.73], [-0.48, 14.01, 30.98], [0.53, 2.0, 30.94], [2.89, 6.02, 30.94], [-2.65, 9.98, 30.88], [-5.67, 7.99, 30.6], [0.09, 4.04, 30.59], [0.06, 12.0, 30.53], [0.08, 8.05, 30.5], [3.11, 9.93, 30.58], [-2.71, 5.86, 30.11], [0.8, 10.06, 30.17], [-0.22, 6.07, 30.17], [-4.24, 7.46, 29.19], [-1.7, 3.67, 29.46], [4.06, 8.35, 29.52], [1.51, 12.63, 29.15], [-1.38, 8.63, 29.06], [1.39, 4.19, 29.03], [1.24, 7.95, 28.55], [-1.28, 11.66, 29.0], [2.65, 10.02, 27.41], [-2.21, 5.99, 28.06], [0.2, 9.89, 27.98], [0.53, 5.91, 27.91], [-2.83, 4.01, 27.56], [-2.73, 7.96, 27.59], [3.21, 8.03, 27.55], [-2.76, 11.95, 27.66], [0.35, 14.09, 27.72], [0.2, 2.26, 27.46], [2.78, 6.01, 27.49], [-3.47, 9.9, 27.35], [1.18, 4.18, 26.36], [-4.23, 7.21, 26.3], [1.25, 12.47, 26.44], [5.23, 8.22, 27.15]], "largest_force_eV_per_A": 0.061}, "notes_on_the_results": {"warnings": ["The joined cell has rearranged, moving an atom of O in BiScO₃ by 2.4 Å, and another search could end elsewhere.", "Alone, the slab of BiScO₃ has rearranged, moving an atom of Bi by 1.7 Å. Its bare levels are that slab's, and the work is measured against it.", "The joined cell is the search's own, and wasn't started again from the lower bare film, so it may not be the lowest. A lower one would have a higher work, and could have another line-up and dipole.", "The comparison with measurements had each search's own bare slabs and joined cell, so it doesn't test a work that is found this way.", "The comparison with measurements had no search of the whole zone, and took every spin–orbit shift from r²SCAN, so it doesn't test how the edges of BiScO₃ are found here."]}, "run_times": ["structure search with the learned potential PET-MAD and D3 (280 atoms): 1,195 s on 16 vCPUs (AMD EPYC).", "r²SCAN+rVV10 potentials and edges of a bulk crystal in our DFT code, 2 runs (20 atoms): 6 to 12 s each on 16 vCPUs (AMD EPYC).", "HSE06 band edges of a bulk crystal in our DFT code, 2 runs (20 atoms): 8 to 22 s each on 60 vCPUs (AMD EPYC).", "r²SCAN+rVV10 relaxation of a slab in our DFT code, 3 runs (140 to 280 atoms): 115 to 1,272 s each on 16 vCPUs (Intel Xeon).", "r²SCAN+rVV10 single point of a slab in our DFT code, 3 runs (140 to 280 atoms): 71 to 231 s each on 16 vCPUs (Intel Xeon).", "r²SCAN+rVV10 relaxation of the film that starts from the table's slab in our DFT code (140 atoms): 169 s on 16 vCPUs (Intel Xeon).", "r²SCAN+rVV10 single point of the film that starts from the table's slab in our DFT code (140 atoms): 58 s on 16 vCPUs (Intel Xeon).", "HSE06 band edges of CaZrO₃, at listed points and over the zone, in our DFT code (20 atoms): 17 s on 16 vCPUs (AMD EPYC).", "HSE06 band edges of BiScO₃, at listed points and over the zone, in our DFT code (20 atoms): 48 s on 16 vCPUs (Intel Xeon).", "HSE06 band edges of BiScO₃ over the zone, without and with spin–orbit coupling, each started from r²SCAN, in our DFT code (20 atoms): 552 s on 16 vCPUs (Intel Xeon)."]}